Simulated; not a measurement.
{"series": "Wet etching of Sn(OH)₃–OSn(OH)₃ by HF", "what_changes": "the number of explicit waters", "about": "These values are gathered from the members' own records, and the series may have further members that aren't given here. A pair of members is compared in the methods that have both. The methods disagree on it if two put it in opposite orders, each by more than any stated margin, and it's otherwise too close to tell if one is within that margin. Signs are counted likewise. A percentage is null where the mean size is within the margin. Agreement between methods doesn't show that they're right.", "quantities": [{"quantity": "the free-energy barrier at 25 °C, in kJ/mol, as the largest rise from the separate reactants, their complex or an intermediate", "methods_and_checks": ["Each cluster is a free molecule, whose name gives the bond that breaks after a dash, or as atoms 1 and 2 of its SMILES, and one step's rate isn't a film's etch rate. The functionals' values are def2-TZVPD single points by PySCF 2.15.1, in SMD water unless another continuum is named, on B3LYP-D4's structures, which a learned potential proposed, and with B3LYP-D4's vibrations. Any CCSD(T) is Psi4 1.11's DLPNO, with MP2's correction to the basis limit and ωB97M-V's solvation. The separate reactants are the cluster alone, and the etchant with its waters, each at 1 mol/L but for water, which is pure. Every method's barrier is along the path whose top is the lowest found by ωB97M-V, though it may start from a minimum beside that path, and every method's highest free energy is on that same path, which needn't be the lowest by the other methods. These calculations missed their check against measurements. ωB97M-V's barriers are 13 kJ/mol (17%) off on average for molecules in water, and order 49 of 53 clearly different pairs rightly, but its differences are about as far off as the measured ones are large. Against films' etch rates it's 27 kJ/mol (30%) off for Si, Ge and their compounds, and 44 (54%) too low for metals' oxides. It orders only 24 of 35 clear pairs of films rightly, and wrongly makes nitride faster than silica in dilute HF, and Ge slower than Si in H₂O₂.", "A metal starts with at most four neighbours here, fewer than it has in many solids, and so may react far more easily than its film. Its levels include its uptake of water, which is taken to be fast, so they aren't like for like with a nonmetal's. It can take up only the case's own few waters, which it shares with any second metal, so it may still have too few."], "members": [{"member": "no further water molecules", "note": "Binding first.", "ωB97M-V": 66.4, "PBE0-D3(BJ)": 59.8, "r²SCAN-D4": 56.9, "LC-ωPBE-D3(BJ)": 64.3, "ωB97M-V in C-PCM": 66.5}, {"member": "1 further water molecule", "note": "Binding first.", "ωB97M-V": 54.2, "PBE0-D3(BJ)": 47.4, "r²SCAN-D4": 54.2, "LC-ωPBE-D3(BJ)": 54.4, "ωB97M-V in C-PCM": 64.7}, {"member": "2 further water molecules", "note": "Binding first.", "ωB97M-V": 43.3, "PBE0-D3(BJ)": 39.5, "r²SCAN-D4": 42.9, "LC-ωPBE-D3(BJ)": 42.9, "ωB97M-V in C-PCM": 47.5}, {"member": "3 further water molecules", "note": "Binding first.", "ωB97M-V": 48.9, "PBE0-D3(BJ)": 43.9, "r²SCAN-D4": 48.4, "LC-ωPBE-D3(BJ)": 48.9, "ωB97M-V in C-PCM": 43.8}, {"member": "4 further water molecules", "note": "Binding first.", "ωB97M-V": 56.2, "PBE0-D3(BJ)": 54.8, "r²SCAN-D4": 57.7, "LC-ωPBE-D3(BJ)": 59.9, "ωB97M-V in C-PCM": 62.8}, {"member": "6 further water molecules", "note": "Binding first. Its record lists a doubt.", "ωB97M-V": 56.6, "PBE0-D3(BJ)": 48.8, "r²SCAN-D4": 55.5, "LC-ωPBE-D3(BJ)": 55.1, "ωB97M-V in C-PCM": 59.6}], "agreement": {"margin": 4.0, "all methods": {"on_each_member's_sign": {"agree": 6, "disagree": 0}, "on_each_pair's_order": {"agree": 7, "disagree": 0, "too_close_to_tell": 8}}, "PBE0-D3(BJ) against ωB97M-V": {"on_each_member's_sign": {"agree": 6, "disagree": 0}, "on_each_pair's_order": {"agree": 11, "disagree": 0, "too_close_to_tell": 4}, "mean_difference": -5.23, "mean_absolute_difference_as_percent_of_the_mean_size": 9.6, "mean_absolute_difference_in_changes_between_members_as_percent_of_their_mean_size": 30.3}, "r²SCAN-D4 against ωB97M-V": {"on_each_member's_sign": {"agree": 6, "disagree": 0}, "on_each_pair's_order": {"agree": 9, "disagree": 0, "too_close_to_tell": 6}, "mean_difference": -1.67, "mean_absolute_difference_as_percent_of_the_mean_size": 4.0, "mean_absolute_difference_in_changes_between_members_as_percent_of_their_mean_size": 41.5}, "LC-ωPBE-D3(BJ) against ωB97M-V": {"on_each_member's_sign": {"agree": 6, "disagree": 0}, "on_each_pair's_order": {"agree": 12, "disagree": 0, "too_close_to_tell": 3}, "mean_difference": -0.0167, "mean_absolute_difference_as_percent_of_the_mean_size": 2.4, "mean_absolute_difference_in_changes_between_members_as_percent_of_their_mean_size": 24.5}, "ωB97M-V in C-PCM against ωB97M-V": {"on_each_member's_sign": {"agree": 6, "disagree": 0}, "on_each_pair's_order": {"agree": 9, "disagree": 0, "too_close_to_tell": 6}, "mean_difference": 3.22, "mean_absolute_difference_as_percent_of_the_mean_size": 9.1, "mean_absolute_difference_in_changes_between_members_as_percent_of_their_mean_size": 70.2}}}, {"quantity": "the path's highest free energy above the separate reactants at 25 °C, in kJ/mol", "methods_and_checks": ["Each cluster is a free molecule, whose name gives the bond that breaks after a dash, or as atoms 1 and 2 of its SMILES, and one step's rate isn't a film's etch rate. The functionals' values are def2-TZVPD single points by PySCF 2.15.1, in SMD water unless another continuum is named, on B3LYP-D4's structures, which a learned potential proposed, and with B3LYP-D4's vibrations. Any CCSD(T) is Psi4 1.11's DLPNO, with MP2's correction to the basis limit and ωB97M-V's solvation. The separate reactants are the cluster alone, and the etchant with its waters, each at 1 mol/L but for water, which is pure. Every method's barrier is along the path whose top is the lowest found by ωB97M-V, though it may start from a minimum beside that path, and every method's highest free energy is on that same path, which needn't be the lowest by the other methods. These calculations missed their check against measurements. ωB97M-V's barriers are 13 kJ/mol (17%) off on average for molecules in water, and order 49 of 53 clearly different pairs rightly, but its differences are about as far off as the measured ones are large. Against films' etch rates it's 27 kJ/mol (30%) off for Si, Ge and their compounds, and 44 (54%) too low for metals' oxides. It orders only 24 of 35 clear pairs of films rightly, and wrongly makes nitride faster than silica in dilute HF, and Ge slower than Si in H₂O₂.", "A metal starts with at most four neighbours here, fewer than it has in many solids, and so may react far more easily than its film. Its levels include its uptake of water, which is taken to be fast, so they aren't like for like with a nonmetal's. It can take up only the case's own few waters, which it shares with any second metal, so it may still have too few."], "members": [{"member": "no further water molecules", "ωB97M-V": 13.5, "PBE0-D3(BJ)": 11.3, "r²SCAN-D4": -3.1, "LC-ωPBE-D3(BJ)": 12.0, "ωB97M-V in C-PCM": 11.3}, {"member": "1 further water molecule", "ωB97M-V": -1.8, "PBE0-D3(BJ)": 4.0, "r²SCAN-D4": -9.0, "LC-ωPBE-D3(BJ)": 2.8, "ωB97M-V in C-PCM": -4.9}, {"member": "2 further water molecules", "ωB97M-V": -33.1, "PBE0-D3(BJ)": -20.6, "r²SCAN-D4": -43.2, "LC-ωPBE-D3(BJ)": -26.9, "ωB97M-V in C-PCM": -36.2}, {"member": "3 further water molecules", "ωB97M-V": -57.3, "PBE0-D3(BJ)": -37.4, "r²SCAN-D4": -63.9, "LC-ωPBE-D3(BJ)": -52.2, "ωB97M-V in C-PCM": -58.9}, {"member": "4 further water molecules", "ωB97M-V": -66.9, "PBE0-D3(BJ)": -50.1, "r²SCAN-D4": -78.2, "LC-ωPBE-D3(BJ)": -62.6, "ωB97M-V in C-PCM": -73.6}, {"member": "6 further water molecules", "ωB97M-V": -76.5, "PBE0-D3(BJ)": -56.6, "r²SCAN-D4": -85.9, "LC-ωPBE-D3(BJ)": -70.8, "ωB97M-V in C-PCM": -84.3}], "agreement": {"margin": 4.0, "all methods": {"on_each_member's_sign": {"agree": 4, "disagree": 0, "too_close_to_tell": 2}, "on_each_pair's_order": {"agree": 15, "disagree": 0}}, "PBE0-D3(BJ) against ωB97M-V": {"on_each_member's_sign": {"agree": 5, "disagree": 0, "too_close_to_tell": 1}, "on_each_pair's_order": {"agree": 15, "disagree": 0}, "mean_difference": 12.1, "mean_absolute_difference_as_percent_of_the_mean_size": 31.0, "mean_absolute_difference_in_changes_between_members_as_percent_of_their_mean_size": 23.5}, "r²SCAN-D4 against ωB97M-V": {"on_each_member's_sign": {"agree": 4, "disagree": 0, "too_close_to_tell": 2}, "on_each_pair's_order": {"agree": 15, "disagree": 0}, "mean_difference": -10.2, "mean_absolute_difference_as_percent_of_the_mean_size": 24.6, "mean_absolute_difference_in_changes_between_members_as_percent_of_their_mean_size": 9.4}, "LC-ωPBE-D3(BJ) against ωB97M-V": {"on_each_member's_sign": {"agree": 5, "disagree": 0, "too_close_to_tell": 1}, "on_each_pair's_order": {"agree": 15, "disagree": 0}, "mean_difference": 4.07, "mean_absolute_difference_as_percent_of_the_mean_size": 11.0, "mean_absolute_difference_in_changes_between_members_as_percent_of_their_mean_size": 6.5}, "ωB97M-V in C-PCM against ωB97M-V": {"on_each_member's_sign": {"agree": 5, "disagree": 0, "too_close_to_tell": 1}, "on_each_pair's_order": {"agree": 15, "disagree": 0}, "mean_difference": -4.08, "mean_absolute_difference_as_percent_of_the_mean_size": 9.8, "mean_absolute_difference_in_changes_between_members_as_percent_of_their_mean_size": 6.6}}}]}